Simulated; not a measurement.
{"property": "segregation of a dopant, solute or vacancy to a planar fault", "host": "Rh", "host_structure": "fcc", "fault": "top of the slip by 1/6[1 1 -2] on (1 1 1)", "guest": "Ag on a site of Rh", "series": ["Guests on sites of Rh at the top of the slip by 1/6[1 1 -2] on (1 1 1) in fcc Rh"], "definition": "A segregation energy is that of the cell with the guest at a site, less that with it at the reference, 9.9 Å from the fault's middle. A negative one means that the fault binds the guest. The crystal has slipped by 0.56 of the vector, where its energy is highest, so a negative one lowers the barrier to slip.", "method": "r²SCAN, with plane waves and PAW, in a fixed periodic cell of 120 sites, in which the faults lie 22 Å apart and the guest 9.3 Å from its images. The learned potential PET-MAD, which knows no charge, relaxed 15 starts, with the guest or its neighbours pushed off each site. r²SCAN relaxed every atom, from each ideal site, keeping each start's symmetry, with each atomic plane's centre held sideways. The plane waves faded out smoothly about a cutoff of 450 eV, with Gaussian smearing of 0.2 eV, and energies are taken to zero width. It was relaxed on 4×4×1 k-points, and its energy is on 7×7×2. The DFT code's search for lower electronic states ran on each final structure, on the coarser mesh, and included magnetic ones. PBEsol and RPBE repeated the main sites as single points on r²SCAN's structures, at 360 and 360 eV. The structures were scaled by 0.995 for PBEsol and 1.014 for RPBE, which brings the pure host to that functional's own volume. There is no spin–orbit coupling, and no vibration or temperature. Neighbours are listed out to 3.28 Å, or to 1.22 times the nearest one's distance if that is more.", "known_errors": "These segregation energies haven't been checked against measurements. Wider or longer cells, or denser k-meshes, moved the energies of ten substitutional solutes in nonmagnetic elemental metals by 0.005 eV (5%) on average, and at most by 0.02. Larger cells weren't tried in compounds. A search with three times the starts and no symmetry changed one of 13 cases drawn at random, none of them an interstitial, by over 0.01 eV. That was Ni in TiN, by 0.06, which can leave its site in several directions. A metal's expansion is an estimate, corrected by the finer mesh's stress and a guessed stiffness, and can differ by 0.05 Å from its relaxed structure's.", "segregation_energy_on_the_site_nearest_the_fault's_middle_eV": {"r2SCAN": -0.197, "PBEsol": -0.195, "RPBE": -0.181}, "agreement": "The methods agree on the sign. They span 0.016, or 8% of their mean size.", "sites": [{"height_ang": -1.14, "segregation_energy_eV": {"r2SCAN": -0.197, "PBEsol": -0.195, "RPBE": -0.181}, "r2SCAN": {"without_the_guest": {"neighbours_ang": "2 Rh at 2.649, 3 Rh at 2.680, 6 Rh at 2.688, 1 Rh at 3.193", "bader_charge_e": -0.01}, "neighbours_ang": "2 Rh at 2.683, 2 Rh at 2.720, 4 Rh at 2.733, 2 Rh at 2.742, 1 Rh at 2.766, 1 Rh at 3.153, 1 Rh at 3.278", "move_off_the_site_ang": 0.04, "bader_charge_e": 0.06, "segregation_on_the_coarser_mesh_eV": -0.188}}, {"height_ang": -3.32, "segregation_energy_eV": {"r2SCAN": 0.017, "PBEsol": 0.03, "RPBE": 0.023}, "r2SCAN": {"without_the_guest": {"neighbours_ang": "3 Rh at 2.680, 9 Rh at 2.687", "bader_charge_e": 0.01}, "neighbours_ang": "4 Rh at 2.721, 7 Rh at 2.729, 1 Rh at 2.738", "move_off_the_site_ang": 0.01, "bader_charge_e": 0.07, "segregation_on_the_coarser_mesh_eV": 0.013}}, {"height_ang": -5.52, "segregation_energy_eV": {"r2SCAN": 0.04}, "r2SCAN": {"without_the_guest": {"neighbours_ang": "12 Rh at 2.687", "bader_charge_e": 0.0}, "neighbours_ang": "6 Rh at 2.724, 6 Rh at 2.733", "move_off_the_site_ang": 0.0, "bader_charge_e": 0.06, "segregation_on_the_coarser_mesh_eV": 0.035}}, {"height_ang": -7.71, "segregation_energy_eV": {"r2SCAN": 0.009}, "r2SCAN": {"without_the_guest": {"neighbours_ang": "12 Rh at 2.688", "bader_charge_e": 0.0}, "neighbours_ang": "6 Rh at 2.725, 6 Rh at 2.735", "move_off_the_site_ang": 0.0, "bader_charge_e": 0.06, "segregation_on_the_coarser_mesh_eV": 0.005}}, {"height_ang": -9.91, "role": "the reference", "stands_at_eV": 0.0, "r2SCAN": {"without_the_guest": {"neighbours_ang": "12 Rh at 2.688", "bader_charge_e": 0.0}, "neighbours_ang": "6 Rh at 2.725, 6 Rh at 2.734", "move_off_the_site_ang": 0.0, "bader_charge_e": 0.06}}], "change_in_the_fault's_energy_for_each_percent_of_those_sites_mJ_per_m2": {"about": "It's an estimate for dilute guests spread at random, with no segregation. One part sums the energies on the 6 atomic planes of Rh nearest the fault, and is uncertain by about 1.4, from the reference alone. The other is from the fault's own stress, as each per cent changes the lattice by +0.075%, taken as alike along all axes.", "r2SCAN": -7.4, "its_parts": {"from_the_sites": -7.2, "from_the_lattice": -0.2}}, "relaxation_volume_at_the_reference_from_the_cell's_pressure_r2SCAN_ang3": 3.1, "clean_fault_r2SCAN": {"energy_mJ_per_m2": 496, "expansion_along_the_normal_ang": 0.06, "volume_for_each_site_ang3": 13.77}, "perfect_crystal_r2SCAN": {"space_group": "Fm-3m (225)", "unstrained_cell_to_which_the_indices_refer": {"a_ang": 3.801, "b_ang": 3.801, "c_ang": 3.801, "alpha": 90.0, "beta": 90.0, "gamma": 90.0}, "bulk_modulus_at_fixed_shape_and_sites_GPa": 281}, "structures_r2SCAN": {"about": "The atoms are those nearest the guest, in Å from it, with z along the fault's normal.", "cell_ang": [[8.063, -4.655, 0.0], [0.0, 9.311, 0.0], [-0.591, 1.21, 22.007]], "at_a_height_of_-1.14_ang": ["Ag 0.000 0.000 0.000", "Rh -0.616 1.236 2.300", "Rh 0.762 -1.152 2.300", "Rh 1.355 2.358 -0.038", "Rh 2.719 -0.006 -0.038", "Rh -1.382 2.357 -0.037", "Rh -1.368 -2.365 -0.045", "Rh 1.350 -2.376 -0.036", "Rh -2.732 -0.003 -0.046", "Rh 1.350 -0.792 -2.251", "Rh -0.011 1.566 -2.252", "Rh -1.371 -0.792 -2.268", "Rh -1.934 -1.116 2.226", "Rh 2.075 1.198 2.236", "Rh 2.669 1.541 -2.223", "Rh -2.686 1.543 -2.218", "Rh -0.007 -3.098 -2.218", "Rh -0.597 -3.447 2.240", "Rh -3.284 1.208 2.240", "Rh 0.743 3.530 2.242", "Rh 3.429 -1.121 2.243", "Rh -0.601 -0.347 4.428", "Rh -1.948 3.538 2.249", "Rh 2.091 -3.457 2.248", "Rh -0.009 4.644 -0.042", "Rh 4.017 -2.330 -0.041", "Rh 4.023 2.323 -0.043", "Rh 4.026 -0.782 -2.231", "Rh -1.349 3.877 -2.230", "Rh 2.683 -3.107 -2.230"], "at_the_reference": ["Ag 0.000 0.000 0.000", "Rh -1.362 -2.358 -0.001", "Rh 1.363 -2.359 0.000", "Rh 1.363 2.360 0.000", "Rh 2.725 0.001 -0.001", "Rh -2.725 0.001 -0.001", "Rh -1.363 2.360 0.000", "Rh 1.364 -0.785 -2.234", "Rh 0.000 -1.575 2.235", "Rh -1.363 0.788 2.234", "Rh -1.364 -0.787 -2.235", "Rh 1.365 0.789 2.235", "Rh 0.000 1.576 -2.235", "Rh 2.678 -1.546 2.192", "Rh 2.679 1.547 -2.192", "Rh -2.679 -1.546 2.192", "Rh 0.000 -3.093 -2.192", "Rh -2.678 1.547 -2.192", "Rh 0.000 3.094 2.191", "Rh -4.031 -2.327 0.000", "Rh 0.000 -4.655 -0.001", "Rh -4.031 2.329 -0.001", "Rh -2.692 -3.103 -2.200", "Rh 2.692 3.105 2.200", "Rh 4.035 -0.779 -2.200", "Rh 1.343 -3.883 2.200", "Rh 2.693 -3.103 -2.200", "Rh -4.035 0.781 2.199", "Rh -2.693 3.104 2.199", "Rh -1.342 3.885 -2.200"]}, "run_times": ["r²SCAN relaxation of the perfect crystal, in the DFT code (1 atoms): 13 s on 8 vCPUs (AMD EPYC).", "r²SCAN single points of the perfect crystal, in the DFT code (10 atoms): 175 s on 8 vCPUs (AMD EPYC).", "r²SCAN relaxations and single points along a slip, in the DFT code, 2 runs (10 atoms): 179 to 1,861 s each on 16 vCPUs (AMD EPYC).", "a search of a guest's sites and forms on the learned potential PET-MAD (120 atoms): 40 s on 16 vCPUs (AMD EPYC).", "r²SCAN runs of the wide cell without a guest, in the DFT code, 2 runs (120 atoms): 678 to 1,125 s each on 16 vCPUs (AMD EPYC, Intel Xeon).", "r²SCAN relaxation and single point of a guest at one site, in the DFT code, 5 runs (120 atoms): 1,334 to 1,545 s each on 16 vCPUs (AMD EPYC).", "PBEsol search for the perfect crystal's volume, in the DFT code (1 atoms): 7 s on 8 vCPUs (AMD EPYC).", "PBEsol single points on r²SCAN's structures, in the DFT code, 3 runs (120 atoms): 737 to 2,228 s each on 16 vCPUs (AMD EPYC, Intel Xeon).", "RPBE search for the perfect crystal's volume, in the DFT code (1 atoms): 8 s on 8 vCPUs (AMD EPYC).", "RPBE single points on r²SCAN's structures, in the DFT code, 3 runs (120 atoms): 1,066 to 2,341 s each on 16 vCPUs (Intel Xeon)."]}